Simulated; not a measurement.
{"property": "local vibrational modes of a defect", "host": "silicon", "formula": "Si", "defect": "S on a site of Si paired with an interstitial H", "symbol": "S_Si–H_i", "charge": "+1", "space_group_of_the_host": "Fd-3m", "series": ["Local modes of an interstitial H paired with another defect, in silicon", "Local modes of S_Si–H_i in silicon, by charge", "Local modes of S_Si–H_i(+1) across hosts"], "method": "Every value is calculated by DFT, and not measured, in the plane-wave PAW program VASP 6.6.1, and is in the meta-GGA r²SCAN unless it's under another method's name. The cell has 216 sites, on the lattice of r²SCAN in our DFT code, with one mean-value k-point, a cutoff of 500 eV and the PAW files H_GW, S_GW and Si. Its charge has a uniform background, and its forces no correction for that. Each run began with a rough one in PBEsol, from neutral atoms, whose mismatch in charge can set off a BRMIX warning there. The form and spin that it starts from were the lowest at this charge in HSE06, in a search of many sites, shapes and spins in our DFT code, on an earlier build, in which this charge is stable for some Fermi levels. That leaves out states whose carrier spreads into the host's bands. Such a search misses a lower form in about 4% of cases. r²SCAN relaxed that start, and moved each light atom (H#2 and S#1) by ±0.02 Å along three axes. The other force constants began as the perfect supercell's in r²SCAN, with guessed springs for new bonds. Those that a local mode needs were then calculated, by further moves along it, until at least 95% of it lay along calculated moves. That analysis is by our own code. To compare methods, r²SCAN, the screened hybrid HSE06 and the GGAs PBEsol and RPBE were each set to relax the defect in a cell of 64 sites with one k-point, and to move it there along the highest of those modes, up to three (only the highest of a degenerate set), allowing for a small change in their shape. All keep that one lattice. Each method's own would change its values. A stretch's anharmonic levels solve Schrödinger's equation on r²SCAN's curve along that mode alone. That leaves out its coupling to bends, rotation and the neighbours' own motion, which matters most for H between two atoms or in a strong hydrogen bond. There is no dispersion term, spin–orbit coupling, temperature or zero-point expansion of the lattice.", "lab_check": "For modes of H, r²SCAN passed a check against 43 measured lines, mostly stretches, in Si, Ge, III–V and II–VI compounds and oxides. Taking the anharmonic fundamental where one is given, it was 3.3% off on average and 12% at worst, and its changes between defects in one host were 15% off, with the right sign in all 61 that were over 3%. Ten of those stretches have only a harmonic value, which was 5% too high on average. With the same anharmonic shifts, HSE06 was about 4% off (mostly too high), PBEsol 6% (mostly too low) and RPBE 3%. For modes of heavier atoms, r²SCAN passed a check against 45 measured lines in semiconductors, with none in an oxide. It found no mode for one. Its harmonic values of the rest were 2.0% off on average and 9% at worst, and its changes between defects in one host were 8% off, with the right sign in 269 of the 270 that were over 3%. HSE06 was about 2% off, and PBEsol and RPBE 3 to 4% too low. Over both H and heavier atoms, 45 isotope shifts were 4.6% off. Most of the measured lines were read in abstracts, reviews and tables, and no mode in a gap of the host's bands was among them.", "known_error": "In four defects in silicon, a 2×2×2 k-mesh changed the local modes in this cell by at most 1.3%. But it changed the two of H beside Pt by 6% and 25%, and H beside Ag didn't converge on it, so a defect with a deep level and a soft bond can be much further off. Harder PAW files at 950 eV changed 115 defects' modes by 0.5% on average and 7% at most. Moving every atom changed three defects' by at most 0.2%. A mode near a band's edge can count as local in one cell and not in another, and one can be missed if it's weakly localised, above all in a gap, or if it lies mostly on a displaced neighbour. Under 1,000 cm⁻¹ HSE06's values, which come from its forces, are now and then rough. ", "definitions": "A local mode here lies outside the perfect crystal's phonon bands (over 1% above their top, or in a gap and 2.5% clear of them), and has at least 30% of its kinetic energy on the light atoms and their neighbours. The defect's other atoms may have modes of their own, which are given apart, and only where they were calculated and lie over 2% above the bands. The point group is that of the atoms within about 3 Å of the defect, to 0.05 Å. Modes that it makes degenerate are given as one, at their mean, since the cell's shape and its k-points can split them, and can lower the point group too. Wavenumbers are harmonic unless they're called anharmonic, and are for each element's commonest isotope. Whether a mode shows in infrared absorption or Raman scattering isn't calculated. A light atom's force constants and own wavenumbers are with every other atom held, along its three principal axes, and aren't lines of a spectrum. Its quartiles are those of the wavenumbers among which its kinetic energy along that axis is shared once all atoms move. Inside the host's bands these are rough, since they rest mostly on the perfect crystal's force constants, and are no sharp lines. A small v is a vacancy.", "structure_in_r²SCAN": {"shape": "One S lies on a 4-fold site of Si, with 3 Si at 2.33 Å. One H lies between the sites, with 1 Si at 1.51 Å. Those two atoms are 4.75 Å apart.", "point_group": "C3v", "atoms_Å": {"S#1": "0.000 0.000 0.000", "H#2": "2.740 2.740 2.748", "Si#3": "1.869 1.869 1.869", "Si#4": "-1.306 1.413 -1.311", "Si#5": "1.412 -1.306 -1.311", "Si#6": "-1.308 -1.308 1.413"}, "largest_force_left_eV/Å": 0.007}, "electrons_in_r²SCAN": {"net_spin_μB": 0, "least_gap_within_one_spin_at_the_k_point_eV": 1.04, "energies_of_other_net_spins_above_it_unrelaxed_with_64_sites_and_one_k_point_eV": {"2 μB": 1.29}}, "top_of_the_host's_phonon_bands_in_r²SCAN": "519 cm⁻¹, from the force constants of a perfect cell of 216 sites.", "local_modes": [{"r²SCAN_wavenumber_cm⁻¹": 1977, "degeneracy": 1, "lies": "281% above the host's phonon bands", "motion": "It mainly stretches Si#3–H#2.", "shares_of_its_kinetic_energy": {"H#2": 0.97, "Si#3": 0.03}, "moves_for_a_longest_of_1": {"H#2": "0.58 0.58 0.58"}, "changes_of_bonds_with_those_moves": {"H#2–Si#3": 1.03}, "direction_of_H#2's_move": "0° from a ⟨111⟩ direction", "isotopes_in_r²SCAN": [{"change": "D in place of H at H#2", "wavenumber_cm⁻¹": 1420, "shift_cm⁻¹": -557.9, "ratio_of_H's_to_D's": 1.393}, {"change": "³⁰Si in place of ²⁸Si at Si#3", "wavenumber_cm⁻¹": 1976, "shift_cm⁻¹": -1.9}], "anharmonic_in_r²SCAN": {"fundamental_cm⁻¹": 1888, "change_from_the_harmonic_%": -4.5, "first_overtone_cm⁻¹": 3687, "fundamental_with_D_cm⁻¹": 1374, "ratio_of_H's_to_D's": 1.375, "change_in_Si#3–H#2_in_Å_and_energy_in_eV": ["-0.337 1.443", "-0.168 0.266", "0.000 0.000", "0.168 0.152", "0.337 0.471", "0.505 0.833"]}, "by_method_with_64_sites_and_one_k_point_cm⁻¹": {"r²SCAN": 1966, "HSE06": 1960, "PBEsol": 1795, "RPBE": 1859}, "methods'_range_as_%_of_their_mean": 9.0}, {"r²SCAN_wavenumber_cm⁻¹": 793, "degeneracy": 2, "split_in_this_cell_into_cm⁻¹": [797, 789], "lies": "53% above the host's phonon bands", "motion": "H#2 moves across its bond to Si#3: a bend, or wag.", "shares_of_its_kinetic_energy": {"H#2": 0.98}, "isotopes_in_r²SCAN": [{"change": "D in place of H at H#2", "wavenumber_cm⁻¹": 568, "shift_cm⁻¹": -225.4, "ratio_of_H's_to_D's": 1.397}], "by_method_with_64_sites_and_one_k_point_cm⁻¹": {"r²SCAN": 796, "HSE06": 835, "PBEsol": 755, "RPBE": 754}, "methods'_range_as_%_of_their_mean": 10.2}], "light_atoms_in_r²SCAN": [{"atom": "H#2", "neighbours_Å": {"Si#3": 1.513}, "principal_axes": [{"axis": "-0.58 -0.58 -0.58", "force_constant_eV/Å²": 14.1, "own_wavenumber_cm⁻¹": 1948, "quartiles_cm⁻¹": [1980, 1980, 1980]}, {"axis": "-0.71 0.70 0.01", "force_constant_eV/Å²": 2.33, "own_wavenumber_cm⁻¹": 792, "quartiles_cm⁻¹": [800, 800, 800]}, {"axis": "-0.41 -0.41 0.81", "force_constant_eV/Å²": 2.28, "own_wavenumber_cm⁻¹": 784, "quartiles_cm⁻¹": [790, 790, 790]}], "harmonic_zero_point_energy_saved_by_D_meV": 63}, {"atom": "S#1", "neighbours_Å": {"Si#5": 2.328, "Si#6": 2.328, "Si#4": 2.328}, "principal_axes": [{"axis": "0.71 -0.70 -0.01", "force_constant_eV/Å²": 8.87, "own_wavenumber_cm⁻¹": 275, "quartiles_cm⁻¹": [190, 290, 320]}, {"axis": "0.40 0.41 -0.82", "force_constant_eV/Å²": 8.76, "own_wavenumber_cm⁻¹": 273, "quartiles_cm⁻¹": [190, 290, 320]}, {"axis": "-0.58 -0.58 -0.57", "force_constant_eV/Å²": 5.26, "own_wavenumber_cm⁻¹": 211, "quartiles_cm⁻¹": [150, 180, 230]}]}], "bonds_by_method_with_64_sites_and_one_k_point_Å": {"H#2–Si#3": {"r²SCAN": 1.516, "HSE06": 1.522, "PBEsol": 1.555, "RPBE": 1.539}, "mean from S#1 to Si#5, Si#6 and Si#4": {"r²SCAN": 2.329, "HSE06": 2.323, "PBEsol": 2.331, "RPBE": 2.336}}, "host_crystal": {"primitive_cell_Å": ["0.0000 2.7221 -2.7221", "-2.7221 -2.7221 0.0000", "0.0000 2.7221 2.7221"], "supercell_matrices": {"216 sites": [[-3, -6, -3], [-3, 0, 3], [-3, 0, -3]], "64 sites": [[-2, -4, -2], [-2, 0, 2], [-2, 0, -2]]}}, "run_times": ["r²SCAN relaxation, force constants and local modes, in VASP, in the main cell (217 atoms): 3,911 s on 32 vCPUs (AMD EPYC).", "r²SCAN relaxation and displacements, in VASP, in the small cell (65 atoms): 277 s on 16 vCPUs (AMD EPYC).", "HSE06 relaxation and displacements, in VASP, in the small cell (65 atoms): 689 s on 16 vCPUs (AMD EPYC).", "PBEsol relaxation and displacements, in VASP, in the small cell (65 atoms): 87 s on 16 vCPUs (Intel Xeon).", "RPBE relaxation and displacements, in VASP, in the small cell (65 atoms): 77 s on 16 vCPUs (AMD EPYC).", "r²SCAN single point at another spin, in VASP, in the small cell (65 atoms): 49 s on 16 vCPUs (AMD EPYC)."]}